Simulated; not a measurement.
{"formula": "Fr2AgBr4", "space_group": "I4/mmm", "property": "plasma frequency and Fermi velocity", "method": {"name": "r²SCAN+rVV10", "program": "The DFT code and BoltzTraP2 26.3.1", "known_error": "In our tests on 28 metals, its plasma frequencies missed the measured ones by 13% in the median and were mostly too high, most of all in the magnets Fe and FeSn, at 1.7 and 2.6 times the measured."}, "notes": ["BoltzTraP2 interpolated the bands from 210 irreducible k-points. The sums over the Fermi surface are at 300 K, without spin–orbit coupling. The plasma frequency is Drude's, unscreened. All electrons are taken to have one mean free path λ, which isn't calculated. Correlations that make electrons heavier are left out.", "The remaining notes are on the crystal's structure and ground state.", "Rough estimates, from structures that learned potentials relaxed, put some other structures of this formula higher, and DFT didn't calculate them.", "Nearly all the compounds of Fr from which the hull is built are copies of like elements' compounds, so a missing competing phase is likelier than usual."], "caution": "The crystal's structure or ground state is in some doubt; see the notes after the results.", "structure": {"cell": {"a": 5.395, "c": 17.947}, "sites": [["Fr", "4e", 0, 0, 0.357], ["Ag", "2a", 0, 0, 0], ["Br", "4c", 0, 0.5, 0], ["Br", "4e", 0, 0, 0.1529]], "relaxed_in": "r²SCAN+rVV10", "starting_structure": "a guess, made by putting other elements into another crystal's structure, with its cell estimated from like compounds, by learned potentials and a fit to DFT's volumes"}, "values": {"plasma_frequency_eV": 1.63, "rms_fermi_velocity_1e5_m_per_s": 2.9, "resistivity_times_mean_free_path_1e-16_ohm_m2": 61.5, "lowest_plasma_frequency_eV": 0.35, "highest_plasma_frequency_eV": 1.98, "resistivity_times_mean_free_path_along_best_axis_1e-16_ohm_m2": 42.0, "resistivity_times_mean_free_path_along_worst_axis_1e-16_ohm_m2": 874}, "ground_state": {"method": "r²SCAN+rVV10", "program": "dft", "energy_above_hull_meV_per_atom": 28, "magnetic_order": "none"}, "notes_on_the_results": {"notes": ["The plasma frequency is 1.98 eV in the ab plane and 0.35 along c, with a root mean square of 1.63. On their own k-mesh, these sums have 0.45 states per eV and atom at the Fermi level.", "The resistivity times λ is 42.0 × 10⁻¹⁶ Ω m² in the ab plane and 874 along c, with a harmonic mean of 61.5.", "The remaining notes are on the crystal's structure and ground state.", "By the formula's charges, there are holes on its Ag or its anions, which r²SCAN+rVV10 may spread too far. So the real crystal may have moments or a gap, as most other salts with such holes do in our calculations."]}, "run_times": {"this_property": ["r²SCAN+rVV10 single point with band energies (7 atoms, 200 k-points, bands at 38 k-points): 36 s on 4 vCPUs (Intel Xeon).", "r²SCAN+rVV10 single point with band energies, 4 runs (7 atoms, 200 k-points): from 12 s (bands at 87 k-points) to 31 s (bands at 320 k-points) on 16 vCPUs (Intel Xeon), summing to 86 s.", "BoltzTraP2, band interpolation and Boltzmann transport, 3 runs (7 atoms, 2 bands): from 2 s (38 irreducible k-points) to 3 s (210 irreducible k-points) on 4 vCPUs (AMD EPYC), summing to 8 s.", "Together these used 26 vCPU-minutes."]}}